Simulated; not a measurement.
{"series": "Wet etching of WO₂(OH)–OWO₂OH by OH⁻", "what_changes": "the number of explicit waters", "about": "These values are gathered from the members' own records, and the series may have further members that aren't given here. A pair of members is compared in the methods that have both. The methods disagree on it if two put it in opposite orders, each by more than any stated margin, and it's otherwise too close to tell if one is within that margin. Signs are counted likewise. A percentage is null where the mean size is within the margin. Agreement between methods doesn't show that they're right.", "quantities": [{"quantity": "the free-energy barrier at 25 °C, in kJ/mol, as the largest rise from the separate reactants, their complex or an intermediate", "methods_and_checks": ["Each cluster is a free molecule, whose name gives the bond that breaks after a dash, or as atoms 1 and 2 of its SMILES, and one step's rate isn't a film's etch rate. The functionals' values are def2-TZVPD single points by PySCF 2.15.1, in SMD water unless another continuum is named, on B3LYP-D4's structures, which a learned potential proposed, and with B3LYP-D4's vibrations. Any CCSD(T) is Psi4 1.11's DLPNO, with MP2's correction to the basis limit and ωB97M-V's solvation. The separate reactants are the cluster alone, and the etchant with its waters, each at 1 mol/L but for water, which is pure. Every method's barrier is along the path whose top is the lowest found by ωB97M-V, though it may start from a minimum beside that path, and every method's highest free energy is on that same path, which needn't be the lowest by the other methods. These calculations missed their check against measurements. ωB97M-V's barriers are 13 kJ/mol (17%) off on average for molecules in water, and order 49 of 53 clearly different pairs rightly, but its differences are about as far off as the measured ones are large. Against films' etch rates it's 27 kJ/mol (30%) off for Si, Ge and their compounds, and 44 (54%) too low for metals' oxides. It orders only 24 of 35 clear pairs of films rightly, and wrongly makes nitride faster than silica in dilute HF, and Ge slower than Si in H₂O₂.", "A metal starts with at most four neighbours here, fewer than it has in many solids, and so may react far more easily than its film. Its levels include its uptake of water, which is taken to be fast, so they aren't like for like with a nonmetal's. It can take up only the case's own few waters, which it shares with any second metal, so it may still have too few.", {"for": ["1 further water molecule"], "about": "The continuum alone hydrates a small ion too weakly, so with few waters the separate reactants lie too high, by tens of kJ/mol where there are none, and the levels above them are too low. The barrier can still be much higher, with so little water to carry a proton or hydrate the group that leaves."}, "Water's own path also runs in such a bath, so a barrier above water's doesn't mean that this etchant slows the step."], "members": [{"member": "1 further water molecule", "note": "Hydrolysis.", "ωB97M-V": 31.1, "PBE0-D3(BJ)": 17.0, "r²SCAN-D4": 24.2, "LC-ωPBE-D3(BJ)": 29.4, "ωB97M-V in C-PCM": 36.0}, {"member": "2 further water molecules", "note": "Hydrolysis. Its record lists a doubt.", "ωB97M-V": 25.2, "PBE0-D3(BJ)": 28.8, "r²SCAN-D4": 26.3, "LC-ωPBE-D3(BJ)": 26.4, "ωB97M-V in C-PCM": 22.3}, {"member": "3 further water molecules", "note": "Hydrolysis. Its record lists a doubt.", "ωB97M-V": 35.6, "PBE0-D3(BJ)": 41.1, "r²SCAN-D4": 34.9, "LC-ωPBE-D3(BJ)": 37.1, "CCSD(T)": 46.9, "ωB97M-V in C-PCM": 31.9}, {"member": "4 further water molecules", "note": "Hydrolysis.", "ωB97M-V": 40.4, "PBE0-D3(BJ)": 48.5, "r²SCAN-D4": 42.5, "LC-ωPBE-D3(BJ)": 45.0, "ωB97M-V in C-PCM": 34.4}, {"member": "6 further water molecules", "note": "Hydrolysis.", "ωB97M-V": 36.6, "PBE0-D3(BJ)": 44.3, "r²SCAN-D4": 38.0, "LC-ωPBE-D3(BJ)": 39.0, "ωB97M-V in C-PCM": 35.6}], "agreement": {"margin": 4.0, "all methods": {"on_each_member's_sign": {"agree": 5, "disagree": 0}, "on_each_pair's_order": {"agree": 3, "disagree": 2, "too_close_to_tell": 5}}, "PBE0-D3(BJ) against ωB97M-V": {"on_each_member's_sign": {"agree": 5, "disagree": 0}, "on_each_pair's_order": {"agree": 7, "disagree": 1, "too_close_to_tell": 2}, "mean_difference": 2.16, "mean_absolute_difference_as_percent_of_the_mean_size": 23.1, "mean_absolute_difference_in_changes_between_members_as_percent_of_their_mean_size": 135.1}, "r²SCAN-D4 against ωB97M-V": {"on_each_member's_sign": {"agree": 5, "disagree": 0}, "on_each_pair's_order": {"agree": 7, "disagree": 0, "too_close_to_tell": 3}, "mean_difference": -0.6, "mean_absolute_difference_as_percent_of_the_mean_size": 7.2, "mean_absolute_difference_in_changes_between_members_as_percent_of_their_mean_size": 56.0}, "LC-ωPBE-D3(BJ) against ωB97M-V": {"on_each_member's_sign": {"agree": 5, "disagree": 0}, "on_each_pair's_order": {"agree": 7, "disagree": 0, "too_close_to_tell": 3}, "mean_difference": 1.6, "mean_absolute_difference_as_percent_of_the_mean_size": 6.7, "mean_absolute_difference_in_changes_between_members_as_percent_of_their_mean_size": 38.4}, "ωB97M-V in C-PCM against ωB97M-V": {"on_each_member's_sign": {"agree": 5, "disagree": 0}, "on_each_pair's_order": {"agree": 4, "disagree": 1, "too_close_to_tell": 5}, "mean_difference": -1.74, "mean_absolute_difference_as_percent_of_the_mean_size": 11.0, "mean_absolute_difference_in_changes_between_members_as_percent_of_their_mean_size": 68.2}}}, {"quantity": "the path's highest free energy above the separate reactants at 25 °C, in kJ/mol", "methods_and_checks": ["Each cluster is a free molecule, whose name gives the bond that breaks after a dash, or as atoms 1 and 2 of its SMILES, and one step's rate isn't a film's etch rate. The functionals' values are def2-TZVPD single points by PySCF 2.15.1, in SMD water unless another continuum is named, on B3LYP-D4's structures, which a learned potential proposed, and with B3LYP-D4's vibrations. Any CCSD(T) is Psi4 1.11's DLPNO, with MP2's correction to the basis limit and ωB97M-V's solvation. The separate reactants are the cluster alone, and the etchant with its waters, each at 1 mol/L but for water, which is pure. Every method's barrier is along the path whose top is the lowest found by ωB97M-V, though it may start from a minimum beside that path, and every method's highest free energy is on that same path, which needn't be the lowest by the other methods. These calculations missed their check against measurements. ωB97M-V's barriers are 13 kJ/mol (17%) off on average for molecules in water, and order 49 of 53 clearly different pairs rightly, but its differences are about as far off as the measured ones are large. Against films' etch rates it's 27 kJ/mol (30%) off for Si, Ge and their compounds, and 44 (54%) too low for metals' oxides. It orders only 24 of 35 clear pairs of films rightly, and wrongly makes nitride faster than silica in dilute HF, and Ge slower than Si in H₂O₂.", "A metal starts with at most four neighbours here, fewer than it has in many solids, and so may react far more easily than its film. Its levels include its uptake of water, which is taken to be fast, so they aren't like for like with a nonmetal's. It can take up only the case's own few waters, which it shares with any second metal, so it may still have too few.", {"for": ["1 further water molecule"], "about": "The continuum alone hydrates a small ion too weakly, so with few waters the separate reactants lie too high, by tens of kJ/mol where there are none, and the levels above them are too low. The barrier can still be much higher, with so little water to carry a proton or hydrate the group that leaves."}, "Water's own path also runs in such a bath, so a barrier above water's doesn't mean that this etchant slows the step."], "members": [{"member": "1 further water molecule", "ωB97M-V": -99.6, "PBE0-D3(BJ)": -105.7, "r²SCAN-D4": -111.5, "LC-ωPBE-D3(BJ)": -96.9, "ωB97M-V in C-PCM": -144.7}, {"member": "2 further water molecules", "ωB97M-V": -101.0, "PBE0-D3(BJ)": -89.8, "r²SCAN-D4": -104.2, "LC-ωPBE-D3(BJ)": -96.8, "ωB97M-V in C-PCM": -148.0}, {"member": "3 further water molecules", "ωB97M-V": -82.9, "PBE0-D3(BJ)": -70.9, "r²SCAN-D4": -87.9, "LC-ωPBE-D3(BJ)": -78.0, "CCSD(T)": -70.5, "ωB97M-V in C-PCM": -130.2}, {"member": "4 further water molecules", "ωB97M-V": -80.7, "PBE0-D3(BJ)": -68.9, "r²SCAN-D4": -83.6, "LC-ωPBE-D3(BJ)": -76.0, "ωB97M-V in C-PCM": -132.9}, {"member": "6 further water molecules", "ωB97M-V": -83.4, "PBE0-D3(BJ)": -74.4, "r²SCAN-D4": -88.9, "LC-ωPBE-D3(BJ)": -80.7, "ωB97M-V in C-PCM": -132.0}], "agreement": {"margin": 4.0, "all methods": {"on_each_member's_sign": {"agree": 5, "disagree": 0}, "on_each_pair's_order": {"agree": 6, "disagree": 0, "too_close_to_tell": 4}}, "PBE0-D3(BJ) against ωB97M-V": {"on_each_member's_sign": {"agree": 5, "disagree": 0}, "on_each_pair's_order": {"agree": 6, "disagree": 0, "too_close_to_tell": 4}, "mean_difference": 7.58, "mean_absolute_difference_as_percent_of_the_mean_size": 11.2, "mean_absolute_difference_in_changes_between_members_as_percent_of_their_mean_size": 68.1}, "r²SCAN-D4 against ωB97M-V": {"on_each_member's_sign": {"agree": 5, "disagree": 0}, "on_each_pair's_order": {"agree": 6, "disagree": 0, "too_close_to_tell": 4}, "mean_difference": -5.7, "mean_absolute_difference_as_percent_of_the_mean_size": 6.4, "mean_absolute_difference_in_changes_between_members_as_percent_of_their_mean_size": 35.4}, "LC-ωPBE-D3(BJ) against ωB97M-V": {"on_each_member's_sign": {"agree": 5, "disagree": 0}, "on_each_pair's_order": {"agree": 6, "disagree": 0, "too_close_to_tell": 4}, "mean_difference": 3.84, "mean_absolute_difference_as_percent_of_the_mean_size": 4.3, "mean_absolute_difference_in_changes_between_members_as_percent_of_their_mean_size": 11.2}, "ωB97M-V in C-PCM against ωB97M-V": {"on_each_member's_sign": {"agree": 5, "disagree": 0}, "on_each_pair's_order": {"agree": 6, "disagree": 0, "too_close_to_tell": 4}, "mean_difference": -48.0, "mean_absolute_difference_as_percent_of_the_mean_size": 53.7, "mean_absolute_difference_in_changes_between_members_as_percent_of_their_mean_size": 27.6}}}]}